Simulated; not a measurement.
{"film": "amorphous In–Ga–Zn oxide (In:Ga:Zn = 3:1:1)", "defect": "one added Cl", "series": "Added Cl atoms in amorphous In–Ga–Zn oxide (In:Ga:Zn = 3:1:1), from site to site", "method": "Plane-wave PAW DFT in our DFT code, at the one k-point (¼, ¼, ¼) and at the film's own fixed lattice. r²SCAN found the structures, with the middle of a smooth cutoff at 330 eV in the searches and then at 540 eV. HSE06, DD-PBE0 and HISS are single points at those structures, at 510 eV. DD-PBE0 has 1/ε∞ = 0.26 of exact exchange, by the film's calculated ε∞, and HISS is a double range-separated hybrid. An even number of electrons was relaxed without spin, and then tested for a lower magnetic state in r²SCAN, but not in the hybrids. \"HSE06, relaxed\" is no single point, but has each structure converged again in HSE06. At each charge DFT relaxed starting structures about the site. Where a first round of those gave a form of the wanted sort, with an even number of electrons, a learned potential proposed more. The lowest form of that sort was taken, which needn't be the lowest in the cell. Where hops were searched, it then settled, step by step, into any lower minimum that it reaches with its charge kept, either over less than 0.2 eV or, if that minimum is no hop away, by a way no higher than its lowest hop. The film wasn't annealed about it. Only the ion Cl⁻ was searched, between the film's atoms or in the place of an O that it pushes out. The first starts lay within about 3.5 Å of the chosen O, and were followed wherever they relaxed to. A hop moves the defect by over 1.5 Å, or changes which anions are bonded to each other. It keeps its charge all the way, and in r²SCAN has a barrier back of at least 0.15 eV. Ways on which the charge leaves for a band weren't aimed at, and don't count. A move of under 2.5 Å counts only if the ion both loses a metal and gains one. Changing places with an O was hardly searched. A hop may only cross the void that it's in, and leaving that can take several times as much, so the lowest doesn't show how mobile it is. A hop's barrier is r²SCAN's highest saddle over the start, with no zero-point energy or correction for images. Where it has several, those within 0.1 eV of that one were tested too, and some lower ones, as where its prefactor is large. Its rate adds the waiting time over any of them that lengthens the wait by a quarter or more in some method. An untested one may still be the slowest. A rate is along that one way, and counts no time in any minimum but the start. A hop's end may fall further. A single hop may be undone, so these aren't the activation energies of diffusion. Climbing-image nudged elastic bands (NEBs) ran towards the likeliest neighbouring minima. A saddle was sought at each hump, and any that converged was relaxed down both sides, until saddles, or NEBs with no hump, joined the two ends, or a few rounds had run. The lowest hops found are given, with each sort of end in turn. Rates are from harmonic transition-state theory with quantum modes and no thermal expansion, times Skodje and Truhlar's tunnelling factor for a parabolic barrier. A prefactor is one saddle's rate divided by exp(−barrier/kT), so it includes the zero-point energy, which the barrier leaves out. Every method's rate has r²SCAN's prefactor, in which any other mode within 15 cm⁻¹ of zero counts as 15. The modes are the whole cell's, at the lower cutoff. Structures and charges are r²SCAN's. A way that was still unjoined after a few rounds of NEBs was dropped, unless those put it under every joined hop, in which case more were run. In, Ga and Zn count as bonded to O, F or N within 2.65, 2.35 and 2.5 Å, and to Cl within 0.35 more. Two anions are bonded within 2.1 Å, or 2.3 with Cl. A metal's count of O leaves out an added O₂. Its bond to O is broken or made if it passes that length by 0.15 Å on both sides.", "film's_making": "The film is modelled by 8 cubic, periodic and stoichiometric cells of 168 atoms, with no surface and no hydrogen of their own. A learned potential cooled each from a melt, at 10 K/ps from 1,900 to 700 K, at no pressure. r²SCAN relaxed the cells to zero pressure, though a cube keeps a shear stress of about 1 GPa, and aged them: it put a vacancy (neutral, and +2) or a proton at each O, or a hydride beside each metal atom, relaxed, undid that and relaxed again, and kept any form that was over 0.04 eV lower with no O–O or metal–metal bond. A wider search can still find lower ones. A sputtered or ALD film isn't made so, and its structure may differ.", "known_errors": "At 14 sites of seven such defects in two compositions, r²SCAN's search was repeated with about twice the starts and paths. Two, of F and Cl in an O's place, found lower starts and hadn't ended. Of the others' 14 lowest barriers, eight stayed within 0.05 eV, and six fell, by 3 to 23%, so a lower hop is often missed. Converged again in cells four times as large, in r²SCAN at the lower cutoff, 13 barriers moved by 0.06 eV (root mean square; 4% of their mean), and one of them by about 20%. Another, which moves 26 atoms, didn't converge there. At the same structures, 94 r²SCAN barriers, none of them O₂'s, differed in VASP by 0.05 eV (root mean square; 4% of their mean), and the oxide ion's by 9%. Against the RPA at the same structures, 131 barriers of F, Cl, N₂ and the oxide ion differed by 8% in r²SCAN, 4% in HSE06, 5% in DD-PBE0 and 14% in HISS (root mean squares, over their mean of 1.3 eV). These defects' prefactors weren't tested, and nor was the harmonic approximation.", "lab_check": "We know of no measured barrier or rate that is surely this defect's, so these values are unchecked.", "cell": {"atoms": "In42 Ga14 Zn14 O98", "side_Å": 12.91, "film's_density_g/cm³": 6.27}, "site": "cell 7, site 113, an O that was chosen at random, apart from its cell's others", "charges": [{"charge": "−1", "start": {"it_is": "a chloride ion", "its_anions": [{"atom": "Cl", "its_metals_(and_how_many_O_each_has)": "In at 2.56 Å (4 O), Zn at 2.85 Å (3 O), In at 2.93 Å (5 O)", "Bader_charge_e": -0.69}]}, "search": "21 relaxations at neighbouring places, 39 NEBs and 18 saddles, some of which may be the same", "hops": [{"hop": "Cl moves to another place", "its_move_Å": 2.93, "its_metals": {"kept": "In", "lost": "InZn", "gained": "Zn2"}, "saddles_on_the_way": 3, "film's_change": {"furthest_move": "Cl by 2.93 Å", "move_over_0.5_Å": "1 Cl, 5 O, 2 Zn, 4 In and 1 Ga", "bonds_broken": "6 In–O, 1 Ga–O and 3 Zn–O", "bonds_made": "6 In–O, 3 Ga–O and 3 Zn–O"}, "saddle": {"its_unstable_mode_moves_most": "O", "its_anions": [{"atom": "Cl", "its_metals_(and_how_many_O_each_has)": "Zn at 2.41 Å (3 O), In at 2.59 Å (5 O), Zn at 2.79 Å (4 O), In at 2.87 Å (5 O)", "Bader_charge_e": -0.67}], "moving_O's_metals": "Zn at 1.87 Å (4 O), In at 2.00 Å (5 O), In at 2.41 Å (7 O)", "imaginary_wavenumber_cm⁻¹": 91}, "end": {"it_is": "a chloride ion", "its_anions": [{"atom": "Cl", "its_metals_(and_how_many_O_each_has)": "In at 2.39 Å (5 O), Zn at 2.58 Å (5 O), Zn at 2.76 Å (4 O)", "Bader_charge_e": -0.66}]}, "end_over_the_start_eV": {"r²SCAN": -0.01, "HSE06": 0.06, "DD-PBE0": 0.07, "HISS": 0.11, "HSE06, relaxed": 0.05}, "barrier_eV": {"r²SCAN": 1.05, "HSE06": 1.11, "DD-PBE0": 1.11, "HISS": 1.1, "HSE06, relaxed": 1.12}, "barrier's_range_across_methods": {"eV": 0.07, "percent_of_their_mean": 6}, "zero-point_change_eV": -0.01, "rates": {"100 °C": {"prefactor_THz": 7.9, "log10_of_the_rate_per_second": {"r²SCAN": -1.3, "HSE06": -2.1, "DD-PBE0": -2.1, "HISS": -2.0, "HSE06, relaxed": -2.3}, "range_in_decades": 0.9}, "250 °C": {"prefactor_THz": 8.2, "log10_of_the_rate_per_second": {"r²SCAN": 2.8, "HSE06": 2.2, "DD-PBE0": 2.2, "HISS": 2.3, "HSE06, relaxed": 2.1}, "range_in_decades": 0.7}, "400 °C": {"prefactor_THz": 8.4, "log10_of_the_rate_per_second": {"r²SCAN": 5.0, "HSE06": 4.6, "DD-PBE0": 4.6, "HISS": 4.7, "HSE06, relaxed": 4.5}, "range_in_decades": 0.5}}, "notes": ["Much of the cell rearranges on the way, so its barrier and prefactor may depend strongly on the cell's size."]}, {"hop": "Cl moves to another place", "its_move_Å": 3.41, "its_metals": {"kept": "none", "lost": "In2Zn", "gained": "In3"}, "saddles_on_the_way": 1, "film's_change": {"furthest_move": "Cl by 3.41 Å", "move_over_0.5_Å": "1 Cl, 3 O, 2 In and 1 Zn", "bonds_broken": "3 In–O", "bonds_made": "4 In–O, 1 Ga–O and 1 Zn–O"}, "saddle": {"its_unstable_mode_moves_most": "O", "its_anions": [{"atom": "Cl", "its_metals_(and_how_many_O_each_has)": "In at 2.58 Å (4 O), In at 2.59 Å (4 O), In at 2.92 Å (5 O)", "Bader_charge_e": -0.66}], "moving_O's_metals": "In at 2.02 Å (4 O), In at 2.09 Å (6 O), In at 2.11 Å (5 O)", "atoms_within_3.5_Å_of_the_moving_O_xyz": "O 0.00 0.00 0.00; In 0.34 -0.22 1.98; In -1.65 1.16 -0.55; In 0.81 -1.83 -0.67; O -0.19 1.58 -1.89; O 0.25 -2.27 1.32; Cl 2.69 -0.28 0.92; O -0.74 2.71 0.78; In 1.79 1.77 -1.50; O -2.93 -0.54 -0.84; O -0.81 -2.46 -1.95; O 1.57 -1.19 -2.64; O -2.94 1.14 1.16", "imaginary_wavenumber_cm⁻¹": 79}, "end": {"it_is": "a chloride ion", "its_anions": [{"atom": "Cl", "its_metals_(and_how_many_O_each_has)": "In at 2.47 Å (4 O), In at 2.78 Å (5 O), In at 2.92 Å (5 O)", "Bader_charge_e": -0.64}]}, "end_over_the_start_eV": {"r²SCAN": 1.15, "DD-PBE0": 1.26, "HISS": 1.4, "HSE06, relaxed": 1.21}, "barrier_eV": {"r²SCAN": 1.54, "HSE06": 1.39, "DD-PBE0": 1.39, "HSE06, relaxed": 1.4}, "barrier's_range_across_methods": {"eV": 0.29, "percent_of_their_mean": 21}, "zero-point_change_eV": 0.06, "rates": {"100 °C": {"prefactor_THz": 1.3, "log10_of_the_rate_per_second": {"r²SCAN": -8.6, "HSE06": -6.7, "DD-PBE0": -6.6, "HISS": -4.8, "HSE06, relaxed": -6.8}, "range_in_decades": 3.9}, "250 °C": {"prefactor_THz": 1.9, "log10_of_the_rate_per_second": {"r²SCAN": -2.5, "HSE06": -1.1, "DD-PBE0": -1.1, "HISS": 0.2, "HSE06, relaxed": -1.2}, "range_in_decades": 2.8}, "400 °C": {"prefactor_THz": 2.2, "log10_of_the_rate_per_second": {"r²SCAN": 0.8, "HSE06": 1.9, "DD-PBE0": 2.0, "HISS": 3.0, "HSE06, relaxed": 1.9}, "range_in_decades": 2.2}}, "notes": ["In HISS there is little or no barrier back, so the end wouldn't last."]}], "barriers_of_the_other_hops_that_were_found,_in_r²SCAN_at_the_lower_cutoff_eV": [1.92]}], "note_on_the_runs": "A run of rough relaxations has up to four, with the time of all and the steps of the longest.", "run_times": ["rough r²SCAN relaxations of a search, in our DFT code, 6 runs (169 atoms): 514 to 1,310 s each on 4 vCPUs (AMD EPYC, Intel Xeon).", "rough r²SCAN bands, with their saddles and descents, in our DFT code, 39 runs (169 atoms): 447 to 4,887 s each on 4 vCPUs (AMD EPYC, Intel Xeon).", "r²SCAN saddle search and single point, in our DFT code, 2 runs (169 atoms): 242 to 416 s each on 8 vCPUs (AMD EPYC, Intel Xeon).", "single points in HSE06, DD-PBE0, HISS, with the search for lower states, in our DFT code, 4 runs (169 atoms): 39 to 52 s each on one H100.", "HSE06 saddle search and single point, in our DFT code, 2 runs (169 atoms): 33 to 35 s each on one H100.", "r²SCAN relaxation and single point, in our DFT code, 2 runs (169 atoms): 367 to 468 s each on 8 vCPUs (Intel Xeon).", "HSE06 relaxation and single point, in our DFT code, 2 runs (169 atoms): 26 to 30 s each on one H100.", "the whole cell's rough r²SCAN force constants, by finite differences, in our DFT code, 3 runs (169 atoms): 200 to 216 s each on one H100."]}